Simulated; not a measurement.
{"material": "amorphous Si₄₆Al₄₄Ti₁₀ oxynitride with 21% N", "family": "silicate, aluminate and oxynitride glasses", "design": {"Al": 44, "Mg": 0, "Sr": 0, "La": 0, "Y": 0, "Sc": 0, "Ta": 0, "Ti": 10, "nitrogen": 21}, "nominal_atomic_percent": {"Si": 17.62, "Al": 16.85, "Ti": 3.83, "O": 48.74, "N": 12.96}, "method": "One small cell of this glass, which a learned potential quenched from the melt. r²SCAN in the DFT code relaxed the atoms without spin, in a cell whose volume the potential had set, and HSE06 was run on the result. A gap lies between a cell's highest filled and lowest empty levels at Γ, so tail and defect states count. The formation energy is from the elements' crystals and O₂ and N₂ molecules, with no correction. The quench is many orders of magnitude faster than any real melt's, and the glass has no hydrogen or pores, so a deposited film may be denser or lighter. This composition may crystallise, unmix or lose nitrogen when it is really melted.", "check_against_measurements": "None of these values has been checked against measurements.", "atoms_in_the_cell": {"Al": 14, "N": 10, "O": 40, "Si": 14, "Ti": 3}, "shows_crystalline_order": false, "formation_energy_ev_per_atom": -2.588, "r2scan_gap_ev": 2.035, "hse06_gap_ev": 3.139, "relaxation": {"converged": true, "steps": 8, "energy_change_ev": -0.163, "largest_force_left_ev_per_angstrom": 0.026}, "structure_from_the_learned_potential": {"cubic_cell_side_angstrom": 10.063, "positions_angstrom": {"Al": [[9.996, 2.92, 2.706], [8.512, 0.941, 5.867], [7.096, 2.644, 4.099], [7.512, 4.272, 6.107], [3.627, 8.323, 7.634], [1.389, 1.884, 5.106], [4.453, 0.731, 4.888], [1.112, 7.763, 5.591], [6.332, 8.466, 1.922], [1.766, 10.061, 9.804], [5.223, 0.897, 2.398], [2.463, 1.099, 2.107], [5.965, 7.788, 5.053], [9.508, 4.152, 9.554]], "N": [[8.426, 2.16, 2.993], [6.786, 0.091, 2.069], [6.618, 7.234, 3.367], [9.648, 6.783, 2.644], [7.573, 0.037, 7.194], [5.349, 3.893, 9.982], [3.44, 2.415, 8.605], [0.273, 0.862, 6.065], [2.63, 4.213, 0.814], [6.165, 4.777, 7.243]], "O": [[8.107, 10.035, 4.45], [9.936, 3.8, 1.177], [8.36, 7.981, 8.659], [1.971, 9.496, 1.421], [5.591, 1.799, 3.935], [4.199, 6.351, 0.267], [7.715, 7.575, 1.108], [7.343, 5.168, 2.345], [3.861, 4.049, 6.337], [0.532, 9.977, 8.656], [3.658, 0.557, 3.262], [5.116, 6.118, 4.996], [9.738, 8.411, 6.604], [5.019, 9.303, 7.897], [5.996, 1.385, 9.062], [1.307, 8.618, 4.119], [1.305, 6.106, 5.451], [2.86, 8.717, 9.242], [4.732, 5.03, 2.488], [6.829, 6.026, 9.511], [4.944, 9.157, 5.186], [1.795, 1.653, 0.437], [6.594, 4.303, 4.485], [7.975, 3.778, 8.869], [3.051, 1.623, 5.747], [2.078, 8.796, 6.749], [5.205, 1.567, 6.657], [0.882, 3.56, 8.801], [4.667, 8.667, 1.549], [9.501, 5.937, 9.989], [9.472, 9.728, 2.178], [7.779, 2.543, 5.769], [7.2, 7.527, 6.246], [3.995, 6.676, 7.219], [1.123, 3.473, 5.659], [4.303, 1.624, 1.061], [1.316, 1.889, 3.254], [1.859, 6.98, 1.64], [9.005, 5.052, 5.738], [0.441, 4.493, 3.483]], "Si": [[2.15, 3.097, 9.67], [8.162, 6.852, 9.739], [4.755, 5.434, 6.515], [6.015, 0.473, 7.697], [0.687, 9.727, 7.096], [5.99, 5.467, 3.447], [3.832, 2.539, 6.922], [8.004, 6.628, 2.511], [8.208, 0.467, 2.889], [6.534, 4.557, 8.892], [8.097, 8.486, 7.142], [0.428, 4.803, 5.165], [4.218, 4.837, 0.904], [4.826, 2.291, 9.706]], "Ti": [[0.645, 8.419, 2.52], [3.314, 7.823, 0.779], [0.73, 5.463, 1.79]]}}, "structure_relaxed_by_dft": {"cubic_cell_side_angstrom": 10.063, "positions_angstrom": {"Al": [[9.987, 2.907, 2.679], [8.521, 0.941, 5.865], [7.129, 2.67, 4.084], [7.526, 4.274, 6.115], [3.644, 8.322, 7.639], [1.392, 1.905, 5.093], [4.479, 0.756, 4.888], [1.084, 7.76, 5.589], [6.293, 8.444, 1.96], [1.773, 10.041, 9.816], [5.236, 0.924, 2.403], [2.479, 1.127, 2.096], [5.965, 7.812, 5.065], [9.521, 4.128, 9.551]], "N": [[8.431, 2.127, 2.969], [6.766, 0.061, 2.069], [6.62, 7.223, 3.398], [9.638, 6.802, 2.67], [7.575, 0.044, 7.189], [5.385, 3.89, 9.987], [3.457, 2.409, 8.595], [0.287, 0.858, 6.035], [2.678, 4.163, 0.805], [6.158, 4.761, 7.234]], "O": [[8.067, 10.032, 4.466], [9.96, 3.813, 1.173], [8.366, 7.988, 8.677], [1.972, 9.504, 1.44], [5.625, 1.815, 3.921], [4.174, 6.323, 0.253], [7.693, 7.561, 1.127], [7.355, 5.154, 2.352], [3.831, 4.061, 6.349], [0.56, 9.986, 8.643], [3.673, 0.593, 3.256], [5.092, 6.127, 4.997], [9.721, 8.422, 6.608], [5.024, 9.322, 7.912], [6.027, 1.422, 9.035], [1.244, 8.67, 4.137], [1.319, 6.114, 5.409], [2.873, 8.706, 9.257], [4.755, 5.041, 2.477], [6.824, 6.039, 9.464], [4.938, 9.172, 5.172], [1.793, 1.643, 0.425], [6.607, 4.318, 4.486], [7.999, 3.798, 8.826], [3.054, 1.633, 5.736], [2.077, 8.785, 6.738], [5.216, 1.574, 6.63], [0.896, 3.552, 8.787], [4.605, 8.557, 1.66], [9.478, 5.928, 10.011], [9.439, 9.668, 2.209], [7.811, 2.554, 5.744], [7.179, 7.53, 6.279], [4.012, 6.669, 7.245], [1.08, 3.483, 5.66], [4.33, 1.603, 1.037], [1.32, 1.901, 3.24], [1.86, 6.944, 1.682], [9.0, 5.092, 5.716], [0.422, 4.486, 3.466]], "Si": [[2.164, 3.094, 9.659], [8.147, 6.856, 9.754], [4.75, 5.427, 6.512], [6.023, 0.49, 7.689], [0.692, 9.74, 7.085], [5.983, 5.482, 3.469], [3.84, 2.54, 6.913], [7.992, 6.612, 2.529], [8.186, 0.44, 2.905], [6.55, 4.555, 8.875], [8.082, 8.492, 7.158], [0.416, 4.816, 5.144], [4.236, 4.807, 0.902], [4.842, 2.291, 9.693]], "Ti": [[0.663, 8.444, 2.524], [3.307, 7.774, 0.781], [0.646, 5.504, 1.814]]}}, "run_times": ["a learned potential's quench at 7 K/ps in LAMMPS, 4 melts to a run, 4 runs (402 atoms): 4,048 to 4,157 s each on 4 vCPUs (AMD EPYC).", "a learned potential's quench of 6 small cells in LAMMPS (81 atoms): 260 s on 4 vCPUs (AMD EPYC).", "r²SCAN relaxation, 6 runs (81 atoms): 37 to 94 s each on 16 vCPUs (AMD EPYC, Intel Xeon).", "r²SCAN single point, 6 runs (81 atoms): 5 to 10 s each on 16 vCPUs (AMD EPYC).", "HSE06 single point, 6 runs (81 atoms): 13 to 24 s each on 16 vCPUs (AMD EPYC)."]}